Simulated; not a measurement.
{"formula": "CaPtGa3", "space_group": "Cmcm", "property": "orbital make-up of the electronic states", "method": {"name": "r²SCAN, with Löwdin's projections of the states", "program": "our DFT code", "known_error": "In our tests on 61 crystals, our DFT code and VASP agreed within 0.05 eV on a centre and 1 point on a share nine times in ten, but another choice of orbitals often changes a share by 10 to 60% of itself, and typically moves a centre by 0.1 eV, or by 0.3 for an early metal's d and 0.7 for a metal's p."}, "notes": ["Our DFT code projects the states on free atoms' orbitals, made orthogonal by Löwdin's method, and our own script averages over energy, so counts and shares are approximate.", "A shell's centre is the mean energy of the middle 80% of its filled states, over all its element's atoms, and its marks are the means around their 10% and 90% points. Its count includes its share of the bonds, so a formally empty shell has one too.", "Energies are from the Fermi level, and states are counted down to −12 eV, or −17 for Ga 4s and Ga 4p. A shell may have gaps between its marks, so its centre is a mean and needn't be a level. Weight in a distant band can pull a mark far out, and the centre too.", "Densities of states are of both spins, and are converged to about 5%, except beside narrow peaks and in dips. Those at the Fermi level are averaged over about 0.1 eV, so beside a steep edge they take in its tail.", "The rest of the states lies in shells that aren't named, such as most elements' outer s, or in no orbital, as between the atoms. Most metals' empty p shells aren't projected on, so their neighbours' counts and shares take in part of that weight.", "The empty d shell of Ca is projected on for the shares, and not for the counts.", "The d shell of Ca is wide enough to take in part of the neighbours' states, so its weight at the Fermi level can be too high.", "These states are calculated without spin–orbit coupling, which would split Pt 5d."], "caution": "The crystal's structure or ground state is in some doubt; see the notes after the results.", "structure": {"cell": {"a": 6.267, "b": 10.354, "c": 5.869}, "sites": [["Ca", "4c", 0, 0.2342, 0.25], ["Pt", "4c", 0, 0.8949, 0.25], ["Ga", "4c", 0, 0.6602, 0.25], ["Ga", "8e", 0.2778, 0, 0]], "relaxed_in": "r²SCAN", "starting_structure": "a guess, made by putting other elements into another crystal's structure, and relaxing or resizing it with learned potentials"}, "values": {"filled_shells": {"Pt 5d": {"electrons_per_atom": 9.1, "centre_eV": -3.7, "lower_mark_eV": -5.3, "upper_mark_eV": -2.2}, "Ga 4s": {"electrons_per_atom": 1.1, "centre_eV": -6.61, "lower_mark_eV": -10.1, "upper_mark_eV": -1.9}, "Ga 4p": {"electrons_per_atom": 2.3, "centre_eV": -3.48, "lower_mark_eV": -8.1, "upper_mark_eV": -0.6}}, "states_at_the_fermi_level_per_eV_per_atom": 0.24, "mean_states_per_eV_per_atom_in_ranges_from_the_fermi_level": {"−1.5 to 0 eV": 0.38, "−0.3 to 0 eV": 0.26, "0 to 0.3 eV": 0.25, "0 to 1.5 eV": 0.3}, "shares_at_the_fermi_level_percent": {"Ga 4p": 52, "Ca 3d": 17, "Pt 5d": 15, "Ga 4s": 9, "the rest": 7}, "states_at_the_fermi_level_per_eV_per_atom_of_its_element": {"Ca 3d": 0.21, "Pt 5d": 0.19, "Ga 4s": 0.035, "Ga 4p": 0.21}}, "ground_state": {"method": "r²SCAN", "program": "our DFT code", "energy_above_hull_meV_per_atom": 0, "magnetic_order": "none"}, "notes_on_the_results": {"notes": ["Within 1.5 eV of the Fermi level the density of states, per eV and atom and averaged over about 0.1 eV, is highest (0.46) at −0.95 eV. Within 1.5 eV of the Fermi level it is lowest (0.24) at the Fermi level.", "The remaining notes are on the crystal's structure and ground state.", "Learned potentials relaxed some other structures of this formula and put them higher, and DFT didn't calculate them, so one may still be lower."]}, "run_times": {"this_property": ["Our DFT code, r²SCAN single point with density of states, 2 runs (10 atoms, 294 k-points, 1,584-point k-mesh for the density of states): 27 to 28 s each on 16 vCPUs (AMD EPYC).", "Of these, the runs added for the analysis of the shells (methods run: r²SCAN) used 7.2 vCPU-minutes.", "Of these, the runs added for the analysis of the Fermi level (methods run: r²SCAN) used 7.5 vCPU-minutes.", "A calculation may also rest on runs that weren't added for it."]}}